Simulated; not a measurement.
{"property": "nucleation of a metal on a surface: a small cluster, flat against heaped", "metal": "Al", "atoms": 5, "substrate": "θ-TaN(0001), with a full layer of NH in the places of the next N", "series": ["Al clusters on θ-TaN(0001), with a full layer of NH in the places of the next N, by the number of atoms", "Clusters of 5 atoms on θ-TaN(0001), with a full layer of NH in the places of the next N, by the metal", "Clusters of 5 Al atoms, by the substrate"], "slab": "The slab was cut from the bulk crystal, with 7 atomic layers, and Ta outermost on both sides before its top was covered. The lowest 3 are held at the bulk's places. Its cell has 108 atoms. θ-TaN has the structure of WC, and isn't the usual hexagonal phase, ε. Barrier films are mostly cubic or amorphous. The full, ordered layer is an idealised ending.", "method": "Plane-wave PAW DFT, with a dipole correction, a 3×3 k-mesh and 0.15 eV of Gaussian smearing, from which the energies are extrapolated to none. PBEsol (cutoff 510 eV) chose the structures. r²SCAN+rVV10 (510 eV) and RPBE (510 eV) relaxed those again wherever they give a value, with no wider search. All are on r²SCAN+rVV10's lattice. In the DFT code each final energy had a search for lower electronic states with collinear spins, which doesn't try every magnetic order. There is no spin–orbit, zero-point or thermal term, and no vibrations were calculated. The free atom is in each method's lowest state, which needn't be the real atom's.", "search": "The learned potentials PET-MAD-S v1.6.0 and PET-OMat-S v1.0.0 (with D3) and a third one relaxed 550 random, grown and altered starts, some of them as deep as the lone adatom, and any that split or came within 4.3 Å of its periodic image was dropped. PBEsol at 450 eV on a 2×2 k-mesh shifted off Γ began to relax 37 of their low structures, and went on with 9, of which 4 had the full settings. A potential also chose some of the relaxations' steps, but every structure here ends on DFT's own forces (at most 0.06 eV/Å, or 0.08 in the other relaxed methods).", "definitions": "A cluster is heaped if an atom sits on top of others, or stands over 1.2 Å above one and clearly further from the slab, so an upright one counts. Any other is called flat, and can be tilted, puckered or even three-dimensional. Either may be a saddle. One under which a bond of the slab has parted counts apart, as reacted. Reactions, alloying and defects weren't searched for. But for their difference, the energies are of the lower of flat and heaped, and a positive binding is a gain.", "known_errors": "This method missed our own marks against measurements. In r²SCAN+rVV10, dimers' binding on metals had a median error of 47% (0.09 eV; always guessing the measured median gives 34%), too strong in 6 of 14, with the right sign in 10 of 11 changes over 0.1 eV. Lone atoms' binding, nearly all on metals, had a median error of 26% (0.53 eV; always guessing the measured median gives 15%), too strong in 21 of 26, with the right sign in 48 of 62 changes over 0.1 eV. Whether the flat cluster of six is the lower gave the observed wetting in 50 of 59 pairs, and wrongly said 'wets' in 9 and 'does not wet' in 0, while guessing that metals alone are wetted gets 50. No nitride, silica or passivated face was among these. A search of twice the effort from another seed, on 25 random pairs of this sort, ended over 0.1 eV lower for 8 of 129 structures and as much higher for 1 (by at most 1.2 eV, or 11% of that one's binding against free atoms). It found 6 forms that the first hadn't, and missed 3. With a denser mesh (and a metal one layer thicker) or a wider sheet, the binding per atom of 12 clusters of four against free atoms moved by at most 0.09 eV (2%). Heaped less flat moved by at most 0.11 eV (10% of its mean size), but for one case whose new search missed the lowest heap, by 2.0 eV.", "doubts": ["Some of these results are doubtful; see the notes after them."], "note": "Its flat form's atoms differ in height by 0.9 Å, so that form isn't a level layer.", "energies_eV": {"heaped less flat, for the whole cluster (positive if flat is lower)": {"PBEsol": -2.16, "r²SCAN+rVV10": -2.3, "RPBE": -2.67}, "binding per atom, against lone adatoms": {"PBEsol": -0.47, "r²SCAN+rVV10": -0.62, "RPBE": -0.35}, "binding of the last atom, against a lone adatom": {"PBEsol": -0.36, "r²SCAN+rVV10": -0.73, "RPBE": -0.13}, "energy per atom over the bulk metal": {"PBEsol": 0.5, "r²SCAN+rVV10": 0.36, "RPBE": 0.55}, "binding per atom, against free atoms": {"PBEsol": 3.31, "r²SCAN+rVV10": 3.38, "RPBE": 2.61}, "binding against two clusters, of 3 and 2 atoms": {"PBEsol": -0.32, "r²SCAN+rVV10": -0.57, "RPBE": -0.01}}, "agreement_on_the_sign": {"heaped less flat, for the whole cluster (positive if flat is lower)": "all 3 methods agree", "binding per atom, against lone adatoms": "all 3 methods agree"}, "reacted_over_the_lowest_intact_in_PBEsol_eV": -1.78, "structures_in_PBEsol": {"surface_cell_ang": [[10.15, 0.0], [-5.07, 8.79]], "flat": {"shape": "planar", "raised_atoms": 0, "distances_between_neighbours_ang": [2.69, 2.71, 2.72, 2.79], "each_atom's_nearest_in_the_slab_ang": ["N 1.95, N 1.96, N 2.02", "N 2.01, H 2.15", "N 1.98, N 2.00, H 2.27", "N 1.95, N 2.11", "N 2.02, N 2.18, H 2.20, N 2.21"], "heights_over_the_clean_slab's_highest_atom_but_H_ang": [1.21, 2.06, 1.57, 1.62, 1.49], "largest_move_of_a_slab_atom_but_H_ang": 0.25, "bader_charge_e": 5.07, "atoms'_Hirshfeld_moments_muB": [0.1, 0.1, 0.0, 0.0, 0.0], "moment_of_the_cell_muB": 0.5, "work_function_eV": 3.83, "binding_within_the_cluster_lifted_off_and_frozen_eV": 6.9, "binding_of_that_frozen_cluster_to_the_slab_eV": 7.5, "distance_to_its_periodic_image_ang": 4.6, "atoms_from_its_middle_ang": ["Al -4.14 2.99 -0.38", "Al -2.62 0.81 0.47", "Al -0.02 0.18 -0.02", "Al 2.36 -1.13 0.03", "Al 4.42 -2.84 -0.10"], "nearest_slab_atoms_ang": ["N 2.66 0.12 -1.44", "N -5.03 1.63 -1.46", "N -2.52 3.09 -1.48", "N 0.09 1.57 -1.43", "N 0.05 -1.25 -1.42", "N -2.48 0.15 -1.42", "N -5.02 4.47 -1.43", "N 5.03 -4.26 -1.41", "N 2.61 -2.70 -1.36", "H -2.67 -0.79 -0.96", "N 5.14 -1.33 -1.49", "H 5.39 -0.92 -0.57", "H -1.91 3.24 -0.65", "H -0.06 2.33 -0.74", "H -5.32 1.06 -0.64", "H 2.49 0.97 -0.86", "H -0.33 -1.97 -0.77", "H 5.88 -4.51 -0.84", "H -5.44 4.91 -0.60", "H 2.13 -3.40 -0.74", "Ta 4.28 -2.79 -2.81", "Ta -0.83 0.14 -2.80", "Ta 1.71 -1.31 -2.80", "Ta -3.34 1.57 -2.79", "Ta -3.34 4.56 -2.81", "Ta -5.91 3.07 -2.80", "H 7.59 -2.84 -0.54", "H -7.51 3.10 -0.53"]}, "heaped": {"shape": "three-dimensional", "raised_atoms": 2, "distances_between_neighbours_ang": [2.49, 2.65, 2.67, 2.7, 2.81, 2.91, 2.95], "each_atom's_nearest_in_the_slab_ang": ["H 3.21", "N 1.90, N 1.95, N 2.00", "N 1.90, N 1.97, N 2.05", "N 1.91, N 1.91, N 2.02", "H 2.50"], "heights_over_the_clean_slab's_highest_atom_but_H_ang": [3.55, 1.23, 1.26, 1.22, 3.25], "largest_move_of_a_slab_atom_but_H_ang": 0.23, "bader_charge_e": 4.35, "atoms'_Hirshfeld_moments_muB": [0.0, 0.0, 0.0, 0.0, 0.0], "moment_of_the_cell_muB": 0.0, "work_function_eV": 3.78, "binding_within_the_cluster_lifted_off_and_frozen_eV": 9.05, "binding_of_that_frozen_cluster_to_the_slab_eV": 7.51, "distance_to_its_periodic_image_ang": 5.2, "atoms_from_its_middle_ang": ["Al -1.07 0.98 1.45", "Al -0.72 2.26 -0.87", "Al -0.84 -0.65 -0.84", "Al 1.73 -2.09 -0.88", "Al 0.90 -0.51 1.15"], "nearest_slab_atoms_ang": ["N 0.84 2.28 -1.97", "N -1.60 -2.01 -1.93", "N 0.94 -3.48 -1.92", "N 3.34 -2.09 -1.91", "N -1.59 3.67 -1.90", "N -1.67 0.81 -1.87", "N 0.89 -0.57 -1.92", "H 1.27 0.13 -1.24", "H 1.60 2.24 -1.26", "H -2.58 0.91 -1.38", "H -1.99 4.26 -1.15", "H -1.98 -2.72 -1.27", "H 0.48 -4.13 -1.25", "H 4.14 -2.02 -1.25", "Ta 0.04 -2.11 -3.33", "Ta 0.05 0.83 -3.37", "Ta 0.07 3.79 -3.31", "Ta 2.61 -3.59 -3.31", "Ta 2.60 -0.62 -3.34", "Ta -2.51 -0.64 -3.34", "Ta -2.50 2.31 -3.33", "H -4.15 -0.66 -1.05", "H 0.91 5.20 -1.04"]}, "reacted": {"shape": "planar", "distances_between_neighbours_ang": [2.74, 2.88, 2.97, 2.98, 2.99, 3.0, 3.06], "each_atom's_nearest_in_the_slab_ang": ["N 1.97, N 2.01, N 2.09, H 2.25", "H 1.59, N 1.91, N 1.92, N 1.94", "H 1.59, N 1.89, N 1.91, N 1.92", "N 2.01, N 2.03, H 2.30, H 2.31", "N 1.99, N 2.03, N 2.06"], "heights_over_the_clean_slab's_highest_atom_but_H_ang": [1.29, 1.17, 1.11, 1.47, 1.34], "slab_bonds_parted": {"H–N": 2}, "largest_move_of_a_slab_atom_but_H_ang": 0.25, "bader_charge_e": 8.29, "atoms'_Hirshfeld_moments_muB": [0.0, 0.0, 0.0, 0.0, 0.0], "moment_of_the_cell_muB": 0.0, "work_function_eV": 4.09, "distance_to_its_periodic_image_ang": 5.0, "atoms_from_its_middle_ang": ["Al 2.05 -2.33 0.02", "Al -0.53 -0.86 -0.11", "Al -3.09 0.66 -0.17", "Al 2.04 0.40 0.20", "Al -0.48 2.13 0.06"], "nearest_slab_atoms_ang": ["H -3.33 0.60 1.40", "H -0.81 -1.09 1.44", "N -3.92 2.06 -1.12", "N -1.36 -2.23 -1.14", "N -3.90 -0.78 -1.12", "N 1.12 -0.82 -1.09", "N -1.37 0.63 -1.03", "N 3.64 -2.31 -1.15", "N 1.12 2.15 -1.12", "N 1.17 -3.71 -1.14", "N 3.57 0.66 -1.11", "N -1.35 3.51 -1.13", "H 4.27 -2.33 -0.33", "H 0.72 -4.16 -0.33", "H 4.26 0.68 -0.34", "H -4.26 2.63 -0.32", "H 1.75 2.60 -0.43", "H -1.71 4.04 -0.32", "H -4.11 -1.42 -0.34", "H -1.73 -2.85 -0.41", "Ta -2.24 2.12 -2.48", "Ta -4.82 0.64 -2.50", "Ta -2.25 -0.83 -2.52", "Ta 0.30 -2.30 -2.51", "Ta 0.30 0.65 -2.51", "Ta 2.85 -3.78 -2.50", "Ta 2.83 -0.83 -2.47", "Ta 0.30 3.61 -2.50", "H 1.10 4.98 -0.23", "Ta 2.84 2.13 -2.51"]}}, "lone_adatom": {"binding_against_the_free_atom_eV": {"PBEsol": 3.78, "r²SCAN+rVV10": 4.0, "RPBE": 2.96}, "in_PBEsol": {"each_atom's_nearest_in_the_slab_ang": ["N 1.90, N 1.90, N 1.90"], "heights_over_the_clean_slab's_highest_atom_but_H_ang": [1.12], "largest_move_of_a_slab_atom_but_H_ang": 0.16, "bader_charge_e": 1.61, "atoms'_Hirshfeld_moments_muB": [0.5], "moment_of_the_cell_muB": 0.8, "work_function_eV": 3.07}}, "free_atom's_unpaired_electrons": {"PBEsol": 1.0, "r²SCAN+rVV10": 1.0, "RPBE": 1.0}, "bulk_metal_cohesive_energy_eV": {"PBEsol": 3.81, "r²SCAN+rVV10": 3.74, "RPBE": 3.16}, "clean_slab_in_PBEsol": {"work_function_eV": 2.85}, "other_runs": "Those of the lone adatom, the clean slab and the other references are in this pair's record of two atoms, and each smaller cluster's in its own.", "notes_on_the_results": {"doubts": ["The lone adatom is only metastable. A separate search found one that stretches or opens a bond of the surface, and is more strongly bound by 0.87 eV in r²SCAN+rVV10 (18% of its binding) and 0.94 eV in RPBE (24% of its binding).", "With 3, 4 and 5 Al a reacted structure lies lower in PBEsol, so the intact ones that the energies use are only metastable.", "The program questioned the state or energy of the flat cluster of 4 in r²SCAN+rVV10 (unconfirmed_state), the heaped cluster in r²SCAN+rVV10 (unconfirmed_state) and the clean slab in r²SCAN+rVV10 (lower_energy_magnetic_state).", "The clean slab is magnetic in r²SCAN+rVV10, which may be an artefact, and the energies there include whatever of that magnetism the metal quenches."]}, "run_times": ["relaxations with a learned potential, and not DFT, 5 runs (113 atoms): 1 to 26 s each on one shared H100.", "search for a cluster's structures on the learned potential PET-MAD-S v1.6.0 (113 atoms): 638 s on 8 vCPUs (AMD EPYC).", "search for a cluster's structures on the learned potential PET-OMat-S v1.0.0 (113 atoms): 607 s on 8 vCPUs (AMD EPYC).", "PBEsol points of a first look at a cluster, in the DFT code, 7 runs (113 atoms): 100 to 192 s each on 8 vCPUs (AMD EPYC, AMD EPYC 9755, Intel Xeon).", "PBEsol points of a first look at a cluster (first steps chosen on PET-MAD-S v1.6.0, corrected to them), in the DFT code, 8 runs (113 atoms): 118 to 395 s each on 8 vCPUs (AMD EPYC, AMD EPYC 9755, Intel Xeon).", "PBEsol points of a first look at a cluster (first steps chosen on PET-OMat-S v1.0.0, corrected to them), in the DFT code, 6 runs (113 atoms): 126 to 359 s each on 8 vCPUs (AMD EPYC, AMD EPYC 9755, Intel Xeon).", "PBEsol points that relax a cluster, with the search for lower states (first steps chosen on PET-OMat-S v1.0.0, corrected to them), in the DFT code (113 atoms): 684 s on 32 vCPUs (AMD EPYC).", "PBEsol points that relax a cluster, with the search for lower states, in the DFT code, 2 runs (113 atoms): 498 to 1,819 s each on 32 vCPUs (AMD EPYC 9755).", "search for a cluster's structures at the lone adatom's depth, on the learned potential PET-MAD-S v1.6.0, 3 runs (113 atoms): 216 to 285 s each on 16 vCPUs (AMD EPYC, Intel Xeon).", "search for a cluster's structures at the lone adatom's depth, on the learned potential PET-OMat-S v1.0.0, 3 runs (113 atoms): 179 to 258 s each on 16 vCPUs (AMD EPYC, Intel Xeon).", "PBEsol points that relax a cluster, with the search for lower states (first steps chosen on PET-MAD-S v1.6.0, corrected to them), in the DFT code (113 atoms): 644 s on 32 vCPUs (Intel Xeon).", "PBEsol points of a first look at a cluster (first steps chosen on PET-MAD-S v1.6.0, corrected to them), in the DFT code, 7 runs (113 atoms): 19 to 29 s each on one H100.", "PBEsol points of a first look at a cluster (first steps chosen on PET-OMat-S v1.0.0, corrected to them), in the DFT code, 8 runs (113 atoms): 16 to 28 s each on one H100.", "PBEsol points that relax a cluster (first steps chosen on PET-OMat-S v1.0.0, corrected to them), in the DFT code (113 atoms): 17 s on one H100.", "PBEsol points that relax a cluster (first steps chosen on PET-MAD-S v1.6.0, corrected to them), in the DFT code (113 atoms): 60 s on one H100.", "r²SCAN+rVV10 points that relax a cluster, with the search for lower states (first steps chosen on PET-OMat-S v1.0.0, corrected to them), in the DFT code (113 atoms): 2,780 s on 32 vCPUs (AMD EPYC).", "RPBE points that relax a cluster, with the search for lower states (first steps chosen on PET-OMat-S v1.0.0, corrected to them), in the DFT code (113 atoms): 1,953 s on 32 vCPUs (Intel Xeon).", "PBEsol single points of a cluster lifted off its slab, with the search for lower states, in the DFT code, 2 runs (5 atoms): 40 to 44 s each on 8 vCPUs (AMD EPYC).", "r²SCAN+rVV10 points that relax a cluster, with the search for lower states, in the DFT code (113 atoms): 1,659 s on 32 vCPUs (AMD EPYC).", "RPBE points that relax a cluster, with the search for lower states, in the DFT code (113 atoms): 426 s on 32 vCPUs (AMD EPYC)."]}